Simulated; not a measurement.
{"formula": "Fr2Ga2Sb2O7", "space_group": "P-3m1", "property": "orbital make-up of the electronic states", "method": {"name": "r²SCAN, with Löwdin's projections of the states", "program": "our DFT code", "known_error": "In our tests on 61 crystals, our DFT code and VASP agreed within 0.05 eV on a centre and 1 point on a share nine times in ten, but another choice of orbitals often changes a share by 10 to 60% of itself, and typically moves a centre by 0.1 eV, or by 0.3 for an early metal's d and 0.7 for a metal's p."}, "notes": ["Our DFT code projects the states on free atoms' orbitals, made orthogonal by Löwdin's method, and our own script averages over energy, so counts and shares are approximate.", "A shell's centre is the mean energy of the middle 80% of its filled states, over all its element's atoms, and its marks are the means around their 10% and 90% points. Its count includes its share of the bonds, so a formally empty shell has one too.", "What a shell has below the lowest energy that is counted, as in the 2s bands of N, O and F, is left out, so its count can be short.", "Energies are from the valence-band top, and states are counted down to −12 eV, or −17 for Ga 4s and Sb 5s. A shell may have gaps between its marks, so its centre is a mean and needn't be a level. Weight in a distant band can pull a mark far out, and the centre too.", "The shares of the highest filled and the lowest empty state are means over any states that are degenerate with them. Those within 0.3 eV can differ, since a flatter band nearby can outweigh that state.", "The rest of the states lies in shells that aren't named, such as most elements' outer s, or in no orbital, as between the atoms. Most metals' empty p shells aren't projected on, so their neighbours' counts and shares take in part of that weight.", "These states are calculated without spin–orbit coupling, which would split Sb 5p.", "The remaining notes are on the crystal's structure and ground state.", "Nearly all the compounds of Fr from which the hull is built are copies of like elements' compounds, so a missing competing phase is likelier than usual.", "The gap in r²SCAN is typically 20 to 30% too narrow, by our tests."], "values": {"filled_shells": {"Ga 4s": {"electrons_per_atom": 0.5, "centre_eV": -5.45, "lower_mark_eV": -7.7, "upper_mark_eV": -3.9}, "Ga 4p": {"electrons_per_atom": 0.8, "centre_eV": -3.12, "lower_mark_eV": -5.6, "upper_mark_eV": -1.6}, "Sb 5s": {"electrons_per_atom": 1.4, "centre_eV": -5.6, "lower_mark_eV": -7.9, "upper_mark_eV": -0.1}, "Sb 5p": {"electrons_per_atom": 1.6, "centre_eV": -2.58, "lower_mark_eV": -4.5, "upper_mark_eV": -0.1}, "O 2p": {"electrons_per_atom": 5.0, "centre_eV": -1.94, "lower_mark_eV": -5.1, "upper_mark_eV": -0.3}}, "shares_within_0.3_eV_of_the_valence_band_top_percent": {"O 2p": 71, "Sb 5p": 13, "Sb 5s": 11, "the rest": 4}, "shares_within_0.3_eV_of_the_conduction_band_bottom_percent": {"Sb 5p": 55, "O 2p": 19, "Ga 4s": 5, "Ga 4p": 1, "the rest": 19}, "shares_of_the_highest_filled_state_percent": {"O 2p": 61, "Sb 5p": 19, "Sb 5s": 15, "the rest": 4}, "shares_of_the_lowest_empty_state_percent": {"Sb 5p": 57, "O 2p": 18, "Ga 4s": 5, "the rest": 20}}, "structure": {"cell": {"a": 5.831, "c": 9.407}, "sites": [["Fr", "2d", "1/3", "2/3", 0.3992], ["Ga", "2c", 0, 0, 0.1893], ["Sb", "2d", "1/3", "2/3", 0.8507], ["O", "1a", 0, 0, 0], ["O", "6i", 0.1708, 0.8292, 0.7369]], "relaxed_in": "r²SCAN", "starting_structure": "a guess, made by putting other elements into another crystal's structure, with its cell estimated from like compounds, by learned potentials and a fit to DFT's volumes"}, "ground_state": {"method": "r²SCAN", "program": "our DFT code", "energy_above_hull_meV_per_atom": 0, "magnetic_order": "none"}, "run_times": {"this_property": ["Our DFT code, r²SCAN single point with density of states (13 atoms, 75 k-points, 726-point k-mesh for the density of states): 18 s on 16 vCPUs (AMD EPYC)."]}}